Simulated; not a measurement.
{"material": "amorphous As₃₃Si₁₅Ge₆Se₄₆", "family": "chalcogenide glasses", "design": {"Ge": 6, "As": 33, "Sb": 0, "Si": 15, "Ga": 0, "chalcogens": {"Se": 100}}, "nominal_atomic_percent": {"As": 33, "Si": 15, "Ge": 6, "Se": 46.0}, "method": "One small cell of this glass, which a learned potential quenched from the melt. r²SCAN-D3 in the DFT code relaxed the atoms without spin, in a cell whose volume the potential had set, and HSE06 was run on the result. A gap lies between a cell's highest filled and lowest empty levels at Γ. The gap without tail states leaves about four orbitals per hundred atoms out of each band. The formation energy is from the elements' crystals, with no correction. The quench is many orders of magnitude faster than any real melt's, and the glass has no hydrogen or pores, so a deposited film may be denser or lighter. This composition may crystallise or unmix when it is really melted. In tests r²SCAN-D3 lowered the potential's resting cells by 20 to 75 meV/atom, so the potential's structures are approximate.", "check_against_measurements": "None of these values has been checked against measurements.", "atoms_in_the_cell": {"As": 26, "Ge": 5, "Se": 37, "Si": 12}, "shows_crystalline_order": false, "formation_energy_ev_per_atom": -0.148, "r2scan_gap_ev": 0.583, "r2scan_gap_without_tail_states_ev": 1.673, "hse06_gap_ev": 0.9, "hse06_gap_without_tail_states_ev": 2.14, "relaxation": {"converged": true, "steps": 18, "energy_change_ev": -2.223, "largest_force_left_ev_per_angstrom": 0.025}, "structure_from_the_learned_potential": {"cubic_cell_side_angstrom": 13.431, "positions_angstrom": {"As": [[4.185, 2.277, 1.475], [1.815, 12.691, 0.175], [7.628, 12.763, 7.045], [5.48, 3.69, 11.831], [5.788, 4.096, 0.821], [1.74, 10.529, 12.379], [11.489, 12.629, 4.36], [0.626, 4.516, 11.772], [0.07, 11.565, 5.403], [5.348, 11.663, 6.906], [11.63, 3.882, 11.462], [4.019, 11.998, 1.037], [11.722, 1.14, 5.863], [12.465, 0.456, 2.489], [13.248, 2.108, 4.156], [7.88, 2.902, 1.499], [13.084, 10.169, 2.175], [12.975, 8.117, 6.629], [7.449, 4.87, 10.774], [5.226, 0.515, 0.121], [1.813, 2.262, 0.562], [6.051, 7.984, 10.776], [0.897, 4.522, 0.853], [11.652, 10.471, 0.152], [1.471, 9.035, 0.901], [7.231, 9.463, 9.122]], "Ge": [[8.399, 12.029, 1.833], [11.234, 8.026, 4.693], [12.047, 3.715, 1.145], [11.654, 6.281, 7.505], [6.978, 0.613, 1.887]], "Se": [[10.397, 12.467, 0.603], [1.935, 12.466, 4.16], [0.04, 7.654, 12.905], [7.335, 7.276, 2.757], [10.543, 7.528, 9.231], [7.6, 3.876, 3.716], [12.907, 4.424, 8.297], [1.723, 2.363, 11.602], [13.388, 13.332, 7.261], [3.794, 2.994, 4.655], [3.135, 3.684, 8.472], [4.143, 10.59, 12.504], [8.44, 10.89, 10.65], [11.363, 3.416, 3.384], [10.635, 5.387, 0.116], [4.905, 9.634, 3.743], [4.148, 0.294, 7.418], [6.017, 6.137, 9.028], [12.657, 10.638, 9.717], [11.533, 2.04, 12.976], [10.228, 5.932, 5.69], [12.717, 6.773, 3.035], [8.543, 10.762, 3.895], [3.594, 6.259, 2.621], [7.112, 10.388, 0.66], [1.401, 5.482, 5.454], [10.358, 10.809, 7.034], [6.104, 0.382, 4.119], [6.821, 0.934, 10.088], [6.75, 3.046, 6.921], [2.289, 7.073, 8.843], [5.162, 6.401, 5.786], [5.177, 10.741, 9.102], [10.157, 8.71, 0.933], [10.428, 0.31, 9.518], [7.76, 6.859, 12.041], [3.853, 5.486, 11.876]], "Si": [[3.795, 5.546, 9.595], [6.978, 9.531, 2.771], [5.261, 7.383, 3.717], [11.636, 12.182, 8.389], [6.244, 1.047, 7.864], [3.549, 5.257, 4.674], [6.068, 2.568, 4.777], [1.583, 5.189, 7.733], [0.73, 12.266, 2.233], [8.328, 12.776, 9.341], [11.822, 7.162, 0.998], [11.616, 9.273, 8.199]]}}, "structure_relaxed_by_dft": {"cubic_cell_side_angstrom": 13.431, "positions_angstrom": {"As": [[3.851, 2.057, 1.293], [1.825, 12.521, 13.335], [7.816, 12.607, 7.081], [5.419, 3.63, 11.768], [5.342, 3.966, 0.781], [1.805, 10.168, 12.528], [11.325, 12.885, 4.084], [0.531, 4.822, 11.847], [13.125, 11.292, 4.874], [5.505, 11.569, 7.236], [11.372, 4.24, 11.783], [3.955, 11.983, 1.104], [12.097, 1.212, 5.708], [12.515, 0.63, 2.3], [0.3, 1.995, 4.013], [7.579, 3.028, 1.289], [12.829, 10.327, 2.099], [12.914, 7.996, 6.449], [7.607, 4.445, 11.158], [5.145, 0.399, 0.009], [1.616, 2.163, 0.201], [6.194, 7.972, 11.088], [1.056, 4.518, 0.812], [11.445, 10.444, 0.025], [1.173, 8.87, 1.118], [7.29, 9.558, 9.413]], "Ge": [[8.316, 12.155, 1.667], [10.717, 7.833, 4.966], [12.21, 3.767, 1.4], [11.742, 6.183, 7.555], [6.841, 0.726, 1.786]], "Se": [[10.28, 12.522, 0.409], [1.753, 12.118, 3.903], [13.137, 7.694, 12.99], [7.372, 7.371, 2.801], [10.845, 7.438, 9.436], [7.734, 3.782, 3.574], [13.065, 4.295, 8.37], [1.336, 2.611, 11.287], [0.011, 12.959, 6.96], [3.941, 3.029, 4.656], [3.453, 4.02, 8.366], [4.18, 10.163, 12.956], [8.688, 11.031, 10.771], [11.846, 3.519, 3.771], [10.469, 5.248, 0.467], [4.98, 9.708, 3.805], [4.424, 0.318, 7.448], [5.91, 6.742, 9.076], [12.913, 10.566, 9.587], [11.433, 2.261, 13.101], [10.05, 5.648, 6.049], [12.308, 6.976, 3.09], [8.626, 10.894, 3.666], [3.592, 6.377, 2.757], [6.954, 10.489, 0.598], [1.451, 5.395, 5.46], [10.425, 10.63, 7.118], [6.16, 0.414, 4.066], [7.188, 1.085, 10.054], [7.0, 3.035, 6.889], [2.098, 7.215, 8.804], [5.274, 6.411, 5.813], [5.258, 10.828, 9.501], [9.82, 8.756, 0.561], [10.663, 0.357, 9.242], [7.735, 6.472, 12.327], [3.85, 5.614, 11.826]], "Si": [[3.84, 5.934, 9.593], [6.991, 9.612, 2.722], [5.305, 7.453, 3.786], [11.754, 12.036, 8.308], [6.555, 1.015, 7.841], [3.623, 5.268, 4.762], [6.197, 2.604, 4.762], [1.638, 5.238, 7.742], [0.604, 12.318, 1.902], [8.542, 12.798, 9.337], [11.468, 7.278, 1.057], [11.8, 9.085, 8.195]]}}, "run_times": ["a learned potential's quench at 0.5 K/ps in LAMMPS, 4 melts to a run, 4 runs (400 atoms): 5,182 to 5,330 s each on 4 vCPUs (AMD EPYC).", "a learned potential's quench of 6 small cells in LAMMPS (80 atoms): 147 s on 4 vCPUs (AMD EPYC).", "r²SCAN-D3 relaxation, 6 runs (78 to 80 atoms): 106 to 238 s each on 16 vCPUs (AMD EPYC, Intel Xeon).", "r²SCAN-D3 single point, 6 runs (78 to 80 atoms): 13 to 23 s each on 16 vCPUs (AMD EPYC, Intel Xeon).", "HSE06 single point, 6 runs (78 to 80 atoms): 27 to 41 s each on 16 vCPUs (AMD EPYC)."]}